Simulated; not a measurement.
{"material": "P6₃mc GaN(11-20) on P-4m2 InGaP₂(112) [zincblende (110)]", "family": "junctions of semiconductors and insulators", "design": {"substrate": "InGaP2", "film": "GaN", "fit": 1}, "method": "One abrupt interface between two stoichiometric slabs in vacuum, at 0 K, with the film strained to the substrate. Indices are on the axes of each space group's standard setting. Each crystal was relaxed beforehand in r²SCAN+rVV10 in VASP. The learned potential PET-MAD ranked its faces and endings, and with D3 chose the arrangement, and but for magnetic metals and some other magnets set the film's thinning and inner displacements and each slab's far face, which DFT holds as they are. r²SCAN+rVV10 in our DFT code (PAW, 480 eV, dipole correction) relaxed up to 6 Å on each side of the interface, and the same atoms of each slab alone, for up to three pairs of endings. The values are those of the pair with the highest work of separation less the cost of its two cuts, which is the potential's less what the bare slabs gain in DFT. Band edges are those of the unstrained bulk crystals in HSE06, plus any spin–orbit shift from r²SCAN in VASP, lined up by the atoms' potentials in each slab's middle, and followed to the interface along any field there.", "check_against_measurements": {"summary": "The valence offsets were compared with published measurements on 103 pairs, whatever face was measured, and the conduction offsets on 40, many of them derived from measured gaps. They were 0.91 and 0.93 eV off (root mean square). Half of the valence offsets were within 0.38 eV, but 19 missed by over 1 eV, and the worst by 3.9 eV. Sorted afterwards, those with a face that is said to be made neutral by a partly filled plane, or with a warning of a field, did no better than predicting no change, and those with a gap of over 6 eV were about 1.2 eV off. The work and the dipole are unchecked. About a fifth of the library was added after this comparison: most of its magnets, ordered alloys and semimetals, every crystal of over 24 atoms, and those with Pr, Nd or a noble gas.", "properties": {"valence offset": {"bar": "missed, with a mean error in a change of 0.92 eV, against a bar of 0.35 and 1.76 for predicting no change", "least_change_taken_as_resolved": "0.95 eV"}, "conduction offset": {"bar": "missed, with a mean error in a change of 0.70 eV, against a bar of 0.35 and 1.42 for predicting no change", "least_change_taken_as_resolved": "0.95 eV"}}}, "warnings": ["InGaP₂ is a small ordered cell, which stands for a crystal whose mixed atoms are usually disordered. Its gap and band edges may differ from a random one's by a few tenths of an eV.", "Nothing tests how far the two crystals would react in time, or whether this interface could be grown. Other faces, endings or oxygen contents can give very different values."], "substrate": {"formula": "InGaP2", "space_group": "P-4m2", "lattice_lengths_A": [3.985, 3.985, 5.709], "face": "(112)", "cells_in_the_ending": 1, "outer_planes_before_relaxing": "InGaP₂, InGaP₂ at 2.1 Å", "on_the_relaxed_bare_face": "each element's outermost atom lies at a depth of 0.0 Å for P, 0.7 Å for In and 0.8 Å for Ga", "hse06_gap_eV": 1.78, "r2scan_rvv10_gap_without_spin_orbit_coupling_eV": 1.39, "spin_orbit_coupling_included": true, "bare_ionisation_energy_eV": 5.57, "bare_electron_affinity_eV": 3.79}, "film": {"formula": "GaN", "space_group": "P6_3mc", "lattice_lengths_A": [3.182, 3.182, 5.183], "face": "(11-20)", "cells_in_the_ending": 1, "outer_planes_before_relaxing": "Ga₂N₂, Ga₂N₂ at 1.6 Å", "on_the_relaxed_bare_face": "each element's outermost atom lies at a depth of 0.0 Å for N and 0.2 Å for Ga", "note": "The lattice lengths are the unstrained crystal's, and the bare levels the strained film's.", "hse06_gap_eV": 3.2, "r2scan_rvv10_gap_without_spin_orbit_coupling_eV": 2.32, "spin_orbit_coupling_included": true, "bare_ionisation_energy_eV": 6.69, "bare_electron_affinity_eV": 3.49}, "fit": "3 cells of GaN(11-20) on 2 of InGaP₂(112), with [1-100] along [1-10], in 90.4 Å² and 232 atoms; the film is strained by +3.2% and +2.2% in the plane and −1.3% along its normal", "values": {"valence_offset_eV": -1.36, "conduction_offset_eV": 0.06, "work_of_separation_J_per_m2": 1.26, "shortest_distance_across_A": 1.78, "interface_dipole_eV": -0.24, "alignment": "between types I and II, as the two conduction edges are nearly level"}, "standard_errors": {}, "definitions": {"valence_offset_eV": "The film's valence edge less the substrate's.", "conduction_offset_eV": "The film's conduction edge less the substrate's.", "work_of_separation_J_per_m2": "The energy to part the interface into two relaxed slabs, with the film still strained.", "shortest_distance_across_A": "The shortest distance between an atom of the substrate and one of the film.", "interface_dipole_eV": "How far joining raises the film's levels against the substrate's, from where a common vacuum level puts them."}, "search": ["the learned potential PET-MAD, with D3's dispersion, relaxed 32 placings, and has a work of separation of 1.24 J/m² for this one", "InGaP₂ ends, before relaxing and in one cell of its face, in InGaP₂, InGaP₂ at 2.1 Å", "GaN ends, before relaxing and in one cell of its face, in Ga₂N₂, Ga₂N₂ at 1.6 Å", "InGaP₂'s indices are on its ordered cell's axes, and its (112) is the (110) face of its parent zincblende"], "other_endings": [], "bonding": "shortest distance across 1.78 Å (N–P, the film's atom first); contacts within 1.17 times their covalent radii and 0.7 Å of both atoms' shortest: N–P 2.2 per nm² at 1.78–1.81 Å, N–Ga 2.2 per nm² at 2.02–2.08 Å, N–In 1.1 per nm² at 2.15 Å, Ga–P 3.3 per nm² at 2.30–2.42 Å, Ga–Ga 1.1 per nm² at 2.46 Å, Ga–In 1.1 per nm² at 2.49 Å", "structure": {"cell_A": [[5.635, 0.0, 0.0], [0.0, 16.044, 0.0], [0.0, 0.0, 53.76]], "symbols": "P In Ga P P In Ga P P In Ga P P In Ga P P In Ga P P In Ga P P In Ga P P In Ga P P In Ga P P In Ga P P In Ga P P In Ga P P In Ga P P In Ga P P In Ga P P In Ga P P In Ga P P In Ga P P In Ga P P In Ga P P In Ga P P In Ga P Ga Ga N N Ga Ga N N Ga Ga N N Ga Ga N N Ga Ga N N Ga Ga N N Ga Ga N N Ga Ga N N Ga Ga N N Ga Ga N N Ga Ga N N Ga Ga N N Ga Ga N N Ga Ga N N Ga Ga N N Ga Ga N N Ga Ga N N Ga Ga N N Ga Ga N N Ga Ga N N Ga Ga N N Ga Ga N N Ga Ga N N Ga Ga N N Ga Ga N N Ga Ga N N Ga Ga N N Ga Ga N N Ga Ga N N Ga Ga N N Ga Ga N N Ga Ga N N Ga Ga N N Ga Ga N N Ga Ga N N Ga Ga N N", "substrate_atoms": 88, "positions_from_the_learned_potential_A": [[4.18, 1.66, 7.25], [5.26, 3.82, 7.91], [5.23, 7.75, 7.98], [3.95, 5.89, 7.4], [1.4, 7.71, 9.47], [2.82, 1.78, 9.42], [2.81, 5.79, 9.5], [1.41, 3.87, 9.64], [4.22, 5.73, 11.45], [5.62, 7.84, 11.57], [5.62, 3.8, 11.57], [4.18, 1.89, 11.6], [1.41, 3.74, 13.46], [2.82, 5.83, 13.55], [2.82, 1.82, 13.55], [1.41, 7.92, 13.63], [4.23, 1.76, 15.47], [-0.0, 3.85, 15.55], [-0.0, 7.86, 15.55], [4.23, 5.95, 15.64], [1.41, 7.8, 17.47], [2.82, 1.87, 17.56], [2.82, 5.89, 17.56], [1.41, 3.97, 17.64], [4.23, 5.83, 19.48], [-0.0, 7.92, 19.56], [-0.0, 3.91, 19.56], [4.23, 1.99, 19.65], [1.41, 3.85, 21.48], [2.82, 5.94, 21.57], [2.82, 1.93, 21.57], [1.41, 0.01, 21.65], [4.27, 1.85, 23.41], [5.63, 3.97, 23.6], [5.63, 7.97, 23.57], [4.22, 6.07, 23.75], [1.41, 7.92, 25.51], [2.8, 1.92, 25.43], [2.77, 5.96, 25.67], [1.48, 4.03, 25.64], [3.71, 6.23, 27.92], [5.25, 16.03, 27.6], [0.58, 3.69, 27.82], [4.35, 2.33, 27.37], [4.18, 9.68, 7.25], [5.26, 11.84, 7.91], [5.23, 15.77, 7.98], [3.95, 13.91, 7.4], [1.4, 15.73, 9.47], [2.82, 9.8, 9.42], [2.81, 13.81, 9.5], [1.41, 11.9, 9.64], [4.22, 13.75, 11.45], [5.62, 15.86, 11.57], [5.62, 11.82, 11.57], [4.18, 9.91, 11.6], [1.41, 11.76, 13.46], [2.82, 13.86, 13.55], [2.82, 9.84, 13.55], [1.41, 15.95, 13.63], [4.23, 9.78, 15.47], [-0.0, 11.88, 15.55], [-0.0, 15.89, 15.55], [4.23, 13.97, 15.64], [1.41, 15.83, 17.47], [2.82, 9.9, 17.56], [2.82, 13.91, 17.56], [1.41, 11.99, 17.64], [4.23, 13.85, 19.48], [-0.0, 15.94, 19.56], [-0.0, 11.93, 19.56], [4.23, 10.01, 19.65], [1.41, 11.87, 21.48], [2.82, 13.96, 21.57], [2.82, 9.95, 21.57], [1.41, 8.03, 21.65], [4.21, 9.86, 23.51], [5.62, 11.94, 23.56], [0.02, 15.99, 23.55], [4.25, 14.06, 23.6], [1.31, 15.92, 25.51], [2.93, 9.98, 25.69], [2.71, 14.02, 25.38], [1.46, 12.02, 25.62], [4.1, 13.85, 27.24], [0.06, 7.9, 27.61], [0.18, 12.41, 27.54], [4.4, 10.25, 27.85], [0.15, 8.47, 46.3], [4.33, 11.14, 46.3], [0.33, 10.29, 46.51], [4.15, 12.96, 46.51], [3.16, 8.34, 45.03], [1.33, 11.01, 45.03], [3.16, 10.33, 45.0], [1.32, 13.0, 45.0], [0.35, 8.34, 43.39], [4.13, 11.02, 43.39], [0.36, 10.34, 43.42], [4.13, 13.01, 43.42], [3.18, 8.34, 41.85], [1.31, 11.01, 41.85], [3.16, 10.33, 41.85], [1.32, 13.01, 41.85], [0.36, 8.34, 40.28], [4.13, 11.01, 40.28], [0.35, 10.33, 40.28], [4.14, 13.01, 40.28], [3.18, 8.34, 38.71], [1.31, 11.01, 38.71], [3.16, 10.33, 38.71], [1.32, 13.01, 38.71], [0.36, 8.34, 37.14], [4.13, 11.01, 37.14], [0.35, 10.33, 37.14], [4.14, 13.01, 37.14], [3.18, 8.34, 35.57], [1.31, 11.01, 35.57], [3.16, 10.33, 35.57], [1.32, 13.01, 35.57], [0.35, 8.34, 34.03], [4.13, 11.02, 34.01], [0.34, 10.33, 33.99], [4.13, 13.0, 33.97], [3.15, 8.34, 32.47], [1.33, 11.03, 32.48], [3.18, 10.34, 32.4], [1.29, 13.01, 32.37], [0.3, 8.28, 30.93], [4.2, 11.01, 30.88], [0.39, 10.28, 30.86], [4.08, 12.97, 30.77], [3.02, 8.07, 29.35], [1.54, 10.99, 29.53], [3.26, 10.12, 29.23], [1.26, 12.84, 29.21], [0.15, 3.12, 46.3], [4.33, 5.79, 46.3], [0.33, 4.94, 46.51], [4.15, 7.62, 46.51], [3.16, 2.99, 45.03], [1.33, 5.66, 45.03], [3.16, 4.98, 45.0], [1.32, 7.65, 45.0], [0.35, 2.99, 43.39], [4.13, 5.67, 43.39], [0.36, 4.99, 43.42], [4.13, 7.67, 43.42], [3.18, 2.99, 41.85], [1.31, 5.66, 41.85], [3.16, 4.98, 41.85], [1.32, 7.66, 41.85], [0.36, 2.99, 40.28], [4.13, 5.66, 40.28], [0.35, 4.98, 40.28], [4.14, 7.66, 40.28], [3.18, 2.99, 38.71], [1.31, 5.66, 38.71], [3.16, 4.98, 38.71], [1.32, 7.66, 38.71], [0.36, 2.99, 37.14], [4.13, 5.66, 37.14], [0.35, 4.98, 37.14], [4.14, 7.66, 37.14], [3.18, 2.99, 35.57], [1.31, 5.66, 35.57], [3.16, 4.98, 35.57], [1.32, 7.66, 35.57], [0.36, 2.98, 34.01], [4.13, 5.66, 34.02], [0.34, 4.98, 34.02], [4.14, 7.66, 34.0], [3.19, 2.98, 32.45], [1.33, 5.67, 32.48], [3.16, 4.98, 32.44], [1.31, 7.66, 32.47], [0.39, 3.01, 30.9], [4.17, 5.66, 30.93], [0.36, 4.99, 30.96], [4.09, 7.64, 30.9], [3.26, 3.01, 29.27], [1.21, 5.54, 29.29], [3.27, 5.13, 29.25], [1.2, 7.55, 29.41], [0.15, 13.82, 46.3], [4.33, 0.45, 46.3], [0.33, 15.64, 46.51], [4.15, 2.27, 46.51], [3.16, 13.68, 45.03], [1.33, 0.31, 45.03], [3.16, 15.68, 45.0], [1.32, 2.31, 45.0], [0.35, 13.69, 43.39], [4.13, 0.32, 43.39], [0.36, 15.69, 43.42], [4.13, 2.32, 43.42], [3.18, 13.68, 41.85], [1.31, 0.31, 41.85], [3.16, 15.68, 41.85], [1.32, 2.31, 41.85], [0.36, 13.68, 40.28], [4.13, 0.31, 40.28], [0.35, 15.68, 40.28], [4.14, 2.31, 40.28], [3.18, 13.68, 38.71], [1.31, 0.31, 38.71], [3.16, 15.68, 38.71], [1.32, 2.31, 38.71], [0.36, 13.68, 37.14], [4.13, 0.31, 37.14], [0.35, 15.68, 37.14], [4.14, 2.31, 37.14], [3.18, 13.68, 35.57], [1.31, 0.31, 35.57], [3.16, 15.68, 35.57], [1.32, 2.31, 35.57], [0.35, 13.69, 34.0], [4.13, 0.31, 34.02], [0.34, 15.67, 34.01], [4.15, 2.31, 34.0], [3.16, 13.7, 32.41], [1.32, 0.3, 32.46], [3.17, 15.68, 32.47], [1.34, 2.3, 32.45], [0.3, 13.7, 30.8], [4.11, 0.34, 30.89], [0.32, 15.68, 30.89], [4.17, 2.36, 30.87], [3.04, 13.82, 29.28], [1.38, 0.47, 29.38], [3.06, 15.71, 29.47], [1.4, 2.48, 29.3]], "relaxed_positions_A": [[4.18, 1.66, 7.25], [5.26, 3.82, 7.91], [5.23, 7.75, 7.98], [3.95, 5.89, 7.4], [1.4, 7.71, 9.47], [2.82, 1.78, 9.42], [2.81, 5.79, 9.5], [1.41, 3.87, 9.64], [4.22, 5.73, 11.45], [5.62, 7.84, 11.57], [5.62, 3.8, 11.57], [4.18, 1.89, 11.6], [1.41, 3.74, 13.46], [2.82, 5.83, 13.55], [2.82, 1.82, 13.55], [1.41, 7.92, 13.63], [4.23, 1.76, 15.47], [0.0, 3.85, 15.55], [0.0, 7.86, 15.55], [4.23, 5.95, 15.64], [1.41, 7.8, 17.47], [2.82, 1.87, 17.56], [2.82, 5.89, 17.56], [1.41, 3.97, 17.64], [4.23, 5.83, 19.48], [0.0, 7.92, 19.56], [0.0, 3.91, 19.56], [4.23, 1.99, 19.65], [1.41, 3.85, 21.48], [2.82, 5.94, 21.57], [2.82, 1.93, 21.57], [1.41, 0.01, 21.65], [4.26, 1.85, 23.41], [5.63, 3.97, 23.61], [5.64, 7.97, 23.58], [4.21, 6.07, 23.75], [1.42, 7.93, 25.54], [2.81, 1.94, 25.44], [2.77, 5.95, 25.7], [1.46, 4.03, 25.65], [3.69, 6.24, 27.95], [5.33, 16.05, 27.57], [0.58, 3.65, 27.86], [4.33, 2.35, 27.39], [4.18, 9.68, 7.25], [5.26, 11.84, 7.91], [5.23, 15.77, 7.98], [3.95, 13.91, 7.4], [1.4, 15.73, 9.47], [2.82, 9.8, 9.42], [2.81, 13.81, 9.5], [1.41, 11.9, 9.64], [4.22, 13.75, 11.45], [5.62, 15.86, 11.57], [5.62, 11.82, 11.57], [4.18, 9.91, 11.6], [1.41, 11.76, 13.46], [2.82, 13.86, 13.55], [2.82, 9.84, 13.55], [1.41, 15.95, 13.63], [4.23, 9.78, 15.47], [0.0, 11.88, 15.55], [0.0, 15.89, 15.55], [4.23, 13.97, 15.64], [1.41, 15.83, 17.47], [2.82, 9.9, 17.56], [2.82, 13.91, 17.56], [1.41, 11.99, 17.64], [4.23, 13.85, 19.48], [0.0, 15.94, 19.56], [0.0, 11.93, 19.56], [4.23, 10.01, 19.65], [1.41, 11.87, 21.48], [2.82, 13.96, 21.57], [2.82, 9.95, 21.57], [1.41, 8.03, 21.65], [4.21, 9.86, 23.52], [5.62, 11.94, 23.57], [0.02, 15.99, 23.54], [4.25, 14.06, 23.61], [1.31, 15.93, 25.48], [2.94, 10.0, 25.7], [2.71, 14.03, 25.39], [1.44, 12.03, 25.65], [4.08, 13.9, 27.26], [0.07, 7.87, 27.64], [0.16, 12.46, 27.57], [4.41, 10.23, 27.87], [0.15, 8.46, 46.35], [4.33, 11.14, 46.35], [0.32, 10.29, 46.56], [4.15, 12.96, 46.56], [3.15, 8.33, 45.09], [1.33, 11.01, 45.09], [3.16, 10.33, 45.05], [1.32, 13.0, 45.05], [0.35, 8.34, 43.44], [4.13, 11.01, 43.44], [0.35, 10.34, 43.47], [4.12, 13.01, 43.47], [3.17, 8.33, 41.9], [1.3, 11.01, 41.9], [3.16, 10.33, 41.9], [1.31, 13.0, 41.9], [0.35, 8.33, 40.33], [4.12, 11.01, 40.33], [0.34, 10.33, 40.33], [4.13, 13.0, 40.33], [3.17, 8.33, 38.76], [1.3, 11.01, 38.76], [3.16, 10.33, 38.76], [1.31, 13.0, 38.76], [0.35, 8.33, 37.19], [4.12, 11.01, 37.19], [0.34, 10.33, 37.19], [4.13, 13.0, 37.19], [3.17, 8.33, 35.62], [1.3, 11.01, 35.62], [3.16, 10.33, 35.62], [1.31, 13.0, 35.62], [0.34, 8.33, 34.07], [4.12, 11.02, 34.05], [0.34, 10.33, 34.04], [4.12, 13.0, 34.02], [3.14, 8.33, 32.51], [1.32, 11.03, 32.51], [3.17, 10.33, 32.44], [1.28, 13.0, 32.42], [0.29, 8.27, 30.97], [4.18, 11.01, 30.91], [0.38, 10.27, 30.91], [4.07, 12.96, 30.82], [3.01, 8.07, 29.38], [1.51, 10.99, 29.55], [3.25, 10.11, 29.26], [1.24, 12.84, 29.25], [0.15, 3.12, 46.35], [4.33, 5.79, 46.35], [0.32, 4.94, 46.56], [4.15, 7.61, 46.56], [3.15, 2.99, 45.09], [1.33, 5.66, 45.09], [3.16, 4.98, 45.05], [1.32, 7.65, 45.05], [0.35, 2.99, 43.44], [4.13, 5.66, 43.44], [0.35, 4.99, 43.47], [4.12, 7.66, 43.47], [3.17, 2.98, 41.9], [1.3, 5.66, 41.9], [3.16, 4.98, 41.9], [1.31, 7.66, 41.9], [0.35, 2.98, 40.33], [4.12, 5.66, 40.33], [0.34, 4.98, 40.33], [4.13, 7.66, 40.33], [3.17, 2.98, 38.76], [1.3, 5.66, 38.76], [3.16, 4.98, 38.76], [1.31, 7.66, 38.76], [0.35, 2.98, 37.19], [4.12, 5.66, 37.19], [0.34, 4.98, 37.19], [4.13, 7.66, 37.19], [3.17, 2.98, 35.62], [1.3, 5.66, 35.62], [3.16, 4.98, 35.62], [1.31, 7.66, 35.62], [0.36, 2.97, 34.05], [4.12, 5.65, 34.06], [0.34, 4.98, 34.07], [4.12, 7.66, 34.05], [3.18, 2.97, 32.49], [1.31, 5.66, 32.52], [3.15, 4.98, 32.49], [1.29, 7.66, 32.52], [0.39, 3.0, 30.94], [4.15, 5.65, 30.96], [0.34, 4.99, 31.01], [4.08, 7.64, 30.95], [3.24, 2.98, 29.32], [1.19, 5.53, 29.33], [3.25, 5.13, 29.27], [1.18, 7.54, 29.45], [0.15, 13.81, 46.35], [4.33, 0.44, 46.35], [0.32, 15.63, 46.56], [4.15, 2.27, 46.56], [3.15, 13.68, 45.09], [1.33, 0.31, 45.09], [3.16, 15.67, 45.05], [1.32, 2.3, 45.05], [0.35, 13.69, 43.44], [4.13, 0.32, 43.44], [0.35, 15.69, 43.47], [4.12, 2.32, 43.47], [3.17, 13.68, 41.9], [1.3, 0.31, 41.9], [3.16, 15.68, 41.9], [1.31, 2.31, 41.9], [0.35, 13.68, 40.33], [4.12, 0.31, 40.33], [0.34, 15.68, 40.33], [4.13, 2.31, 40.33], [3.17, 13.68, 38.76], [1.3, 0.31, 38.76], [3.16, 15.68, 38.76], [1.31, 2.31, 38.76], [0.35, 13.68, 37.19], [4.12, 0.31, 37.19], [0.34, 15.68, 37.19], [4.13, 2.31, 37.19], [3.17, 13.68, 35.62], [1.3, 0.31, 35.62], [3.16, 15.68, 35.62], [1.31, 2.31, 35.62], [0.35, 13.69, 34.03], [4.13, 0.31, 34.07], [0.34, 15.67, 34.08], [4.14, 2.31, 34.06], [3.15, 13.7, 32.44], [1.31, 0.29, 32.5], [3.16, 15.67, 32.55], [1.33, 2.29, 32.5], [0.28, 13.71, 30.83], [4.11, 0.33, 30.94], [0.3, 15.68, 30.98], [4.17, 2.35, 30.93], [3.02, 13.85, 29.32], [1.33, 0.43, 29.39], [3.03, 15.71, 29.57], [1.39, 2.48, 29.36]], "largest_force_eV_per_A": 0.047}, "run_times": ["structure search with the learned potential PET-MAD and D3 (232 atoms): 598 s on 16 vCPUs (AMD EPYC).", "r²SCAN+rVV10 potentials and edges of a bulk crystal in our DFT code, 2 runs (4 atoms): 5 to 6 s each on 16 vCPUs (AMD EPYC, Intel Xeon).", "HSE06 band edges of a bulk crystal in our DFT code, 2 runs (4 atoms): 8 to 9 s each on 16 vCPUs (AMD EPYC, Intel Xeon).", "r²SCAN+rVV10 relaxation of a slab in our DFT code, 3 runs (88 to 232 atoms): 113 to 1,563 s each on 16 vCPUs (AMD EPYC, Intel Xeon).", "r²SCAN+rVV10 single point of a slab in our DFT code, 3 runs (88 to 232 atoms): 78 to 321 s each on 16 vCPUs (AMD EPYC)."]}